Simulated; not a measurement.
{"formula": "Ti3Ru5P4", "space_group": "Pm", "property": "Bader charges", "method": {"name": "r²SCAN, with Bader's analysis of the density", "program": "our DFT code", "known_error": "In our tests on over 100 crystals, our DFT code's and VASP's mean charges of an element differed by 0.01 e in the median, and by about 0.3 e at most, in perchlorates, where our DFT code's match a calculation with all the electrons."}, "notes": ["Sites are numbered by element in the order of the structure's list, and are given only where an element's atoms differ by 0.05 e or more.", "A Bader charge is not an oxidation state: in a salt it's usually smaller, and in an alloy it also counts how the atoms share the space.", "Our own script averages the atoms' charges, and gives any maximum of the density on a bond between two like atoms of a non-metal or metalloid to those atoms.", "Electrons between the atoms, as in an electride, count as an atom's unless the density has a maximum there."], "structure": {"cell": {"a": 6.175, "b": 3.756, "c": 6.977, "beta": 90.4}, "sites": [["Ti", "1a", 0, 0, 0], ["Ti", "1a", 0.499, 0, 0.1557], ["Ti", "1b", 0.0466, 0.5, 0.6452], ["Ru", "1a", 0.3762, 0, 0.7606], ["Ru", "1a", 0.8763, 0, 0.3876], ["Ru", "1b", 0.1743, 0.5, 0.2628], ["Ru", "1b", 0.5582, 0.5, 0.4905], ["Ru", "1b", 0.6746, 0.5, 0.885], ["P", "1a", 0.2555, 0, 0.4501], ["P", "1a", 0.7503, 0, 0.6962], ["P", "1b", 0.2914, 0.5, 0.9458], ["P", "1b", 0.7907, 0.5, 0.207]], "relaxed_in": "r²SCAN", "starting_structure": "a guess, made by putting other elements into another crystal's structure, and relaxing or resizing it with learned potentials"}, "values": {"mean_charges_e": {"Ti": 1.49, "Ru": -0.3, "P": -0.73}, "charges_of_unlike_sites_e": {"Ru1": -0.34, "Ru2": -0.33, "Ru3": -0.44, "Ru4": 0.03, "Ru5": -0.44, "P1": -0.62, "P2": -0.67, "P3": -0.94, "P4": -0.7}, "mean_basin_volumes_Å3": {"Ti": 9.6, "Ru": 15.2, "P": 14.3}}, "ground_state": {"method": "r²SCAN", "program": "our DFT code", "energy_above_hull_meV_per_atom": 0, "magnetic_order": "none"}, "run_times": {"this_property": ["Our DFT code, r²SCAN single point with Bader charges (12 atoms, 540 k-points): 32 s on 16 vCPUs (AMD EPYC)."]}}